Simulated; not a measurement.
{"formula": "Ba3AgBiO6", "space_group": "R-3c", "property": "surface energy and band edges", "of": {"face": "(0 1 -1 2)", "terminations": ["O, with BaAg at 1.44 Å beneath it as cut", "O, with Ba at 1.04 Å beneath it as cut"]}, "method": {"name": "r²SCAN on a slab", "program": "dft"}, "notes": ["The cut isn't flat, but goes round some atoms.", "The cut breaks 15.9 Ba–O (2.66 to 3.05 Å), 5.3 Ag–O (2.55 Å) and 2.6 Bi–O (2.13 Å) bonds per nm², for the two new faces together.", "The slab's two sides differ, so its energy and stress are their means, and any pair of numbers is in the order of the terminations.", "The slab is bare and stoichiometric. A learned potential (PET-OMat) chose its cut.", "The values leave out spin–orbit coupling.", "The remaining notes are on the crystal's structure and ground state.", "r²SCAN puts Cu's and Ag's filled d levels too high, so such a compound's gap is typically 0.8 to 1.5 eV too narrow, and can close."], "caution": "Some of these results are doubtful; see the notes after them.", "values": {"mean_surface_energy_J_per_m2": null, "ionisation_energy_eV": null, "electron_affinity_eV": null}, "structure": {"cell": {"a": 10.37, "c": 12.42}, "sites": [["Ag", "6a", 0, 0, 0.25], ["Ba", "18e", 0.348, 0, 0.25], ["Bi", "6b", 0, 0, 0], ["O", "36f", 0.02, 0.1765, 0.4009]], "relaxed_in": "r²SCAN", "starting_structure": "a guess, made by putting other elements into another crystal's structure, and relaxing or resizing it with learned potentials", "slab": {"atoms": 66, "thickness_A": 15.3, "surface_cell": {"a": 7.28, "b": 10.37, "gamma": 90.0}}}, "ground_state": {"method": "r²SCAN", "program": "dft", "energy_above_hull_meV_per_atom": 0, "magnetic_order": "none"}, "notes_on_the_results": {"notes": ["As cut, the slab has an electric field inside, from a polar cut or from charge that passes between its sides, and it wasn't relaxed. Another termination of this face needn't have one. Such a field tilts a slab's levels, and makes its energy depend on its thickness. So its figures are unreliable, and none is given as a value."], "on_the_method": {"known_error": "None applies, since it gives no value."}}, "run_times": {"this_property": ["The learned potential PET-OMat, first guess at the structure, which DFT may not use (22 atoms): 10 s on 4 vCPUs (AMD EPYC).", "The learned potential PET-OMat, screening and relaxations of candidate slabs, 3 runs (at most 128 atoms): from 1.7 min (1 face) to 4.8 min (12 faces) on 16 vCPUs, summing to 9.2 min.", "r²SCAN relaxation in a fixed cell, 6 runs (cell with vacuum): from 29 s (44 atoms, 6 k-points, 9 steps) to 4.1 min (132 atoms, 6 k-points, 8 steps) on 16 vCPUs, summing to 8.4 min.", "r²SCAN single point, 16 runs: from 14 s (44 atoms, 6 k-points, cell with vacuum) to 7.0 min (66 atoms, 48 k-points, cell with vacuum) on 16 vCPUs, summing to 23 min.", "r²SCAN single point, 5 runs: from 37 s (22 atoms, 36 k-points) to 94 s (22 atoms, 84 k-points) on 4 vCPUs (Intel Xeon), summing to 4.5 min.", "r²SCAN single point with band energies, 3 runs (cell with vacuum): from 34 s (66 atoms, 6 k-points, bands at 17 k-points) to 6.0 min (132 atoms, 6 k-points, bands at 17 k-points) on 16 vCPUs, summing to 9.4 min.", "r²SCAN single point with band energies, 2 runs (22 atoms, bands at 1 k-point): 17 s (3×3×3 k-mesh) and 20 s (32 k-points) on 4 vCPUs (Intel Xeon).", "HSE06 single point (22 atoms, 32 k-points): 30 s on 16 vCPUs (AMD EPYC).", "HSE06 single point, 2 runs (44 atoms, cell with vacuum): 92 s (6 k-points) and 3.0 min (4 k-points) on 16 vCPUs.", "Together these used 15 vCPU-hours.", "These runs were for 6 cuts of its faces together."]}}